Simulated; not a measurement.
{"series": "Selective deposition: RuCp₂ [bis(cyclopentadienyl)ruthenium] on a layer of BuSH [butanethiol] on each surface", "what_changes": "the surface", "about": "These values are gathered from the members' own records, and the series may have further members that aren't given here. A pair of members is compared in the methods that have both. The methods disagree on it if two put it in opposite orders, each by more than any stated margin, and it's otherwise too close to tell if one is within that margin. Signs are counted likewise. A percentage is null where the mean size is within the margin. Agreement between methods doesn't show that they're right.", "quantities": [{"quantity": "the whole precursor's adsorption energy on the full layer, in eV", "methods_and_checks": ["Plane-wave PAW DFT on slabs in the DFT code. Learned potentials proposed the structures, r²SCAN+rVV10 converged them, and any other method is a single point on those. Energies have no zero-point terms. Each member has the fastest of its searched reactions, by transition-state theory at 250 °C and 10 Pa, so the sort can change along the series. A product can fall back until its by-product leaves, or until a further step uses it up, which is assumed to take a second. An H atom that splits off an arriving molecule on a metal is assumed not to return. The layer is one packing in a small periodic cell, on an ideal slab, and a missing molecule repeats in every cell. A real layer has a range of gaps, and boundaries and dirt, and can spread aside to make room. A co-reactant can also change it, as by hydrolysing a silane's remaining ligands. So these numbers don't say whether a real film grows. No barrier in a layer has been checked against a measurement. Forty cases on layers were searched again, from another seed and with twice the effort. In r²SCAN+rVV10, 76 bound states moved by 0.06 eV on average (5% of the binding), and three were lower by 0.2 to 0.9 eV. 126 reactions' tops moved by 0.15 eV (13% of their mean distance from the gas's level): 12 were lower by 0.2 to 1.3 eV, and 14 higher by 0.2 to 1.0. So the fastest rate at 250 °C moved over a hundredfold on 17 of 75 faces. Both searches share their potentials and their rules for sites, and can miss the same path. These are calculated steps on ideal slabs, and no forecast of whether or where a film grows, even where the methods agree. A rule that we built on such steps called 22 of 50 published cases of selective deposition rightly (44%), where always saying “no selectivity” gets 25."], "members": [{"member": "bare Ru(0001)", "r²SCAN+rVV10": -0.52, "rev-vdW-DF2": -0.52, "optB88-vdW": -0.76}, {"member": "bare TiN(100)", "r²SCAN+rVV10": -0.46, "rev-vdW-DF2": -0.39, "optB88-vdW": -0.58}]}, {"quantity": "the energy of the fastest reaction's top on the full layer, from the reactants, in eV", "methods_and_checks": ["Plane-wave PAW DFT on slabs in the DFT code. Learned potentials proposed the structures, r²SCAN+rVV10 converged them, and any other method is a single point on those. Energies have no zero-point terms. Each member has the fastest of its searched reactions, by transition-state theory at 250 °C and 10 Pa, so the sort can change along the series. A product can fall back until its by-product leaves, or until a further step uses it up, which is assumed to take a second. An H atom that splits off an arriving molecule on a metal is assumed not to return. The layer is one packing in a small periodic cell, on an ideal slab, and a missing molecule repeats in every cell. A real layer has a range of gaps, and boundaries and dirt, and can spread aside to make room. A co-reactant can also change it, as by hydrolysing a silane's remaining ligands. So these numbers don't say whether a real film grows. No barrier in a layer has been checked against a measurement. Forty cases on layers were searched again, from another seed and with twice the effort. In r²SCAN+rVV10, 76 bound states moved by 0.06 eV on average (5% of the binding), and three were lower by 0.2 to 0.9 eV. 126 reactions' tops moved by 0.15 eV (13% of their mean distance from the gas's level): 12 were lower by 0.2 to 1.3 eV, and 14 higher by 0.2 to 1.0. So the fastest rate at 250 °C moved over a hundredfold on 17 of 75 faces. Both searches share their potentials and their rules for sites, and can miss the same path. These are calculated steps on ideal slabs, and no forecast of whether or where a film grows, even where the methods agree. A rule that we built on such steps called 22 of 50 published cases of selective deposition rightly (44%), where always saying “no selectivity” gets 25."], "members": [{"member": "bare Ru(0001)", "note": "[C₄H₉S]* + RuCp₂ → C₅H₅* + [C₄H₉S]Ru(C₅H₅), where the inhibitor's group is in square brackets. Its top is a constrained structure, and no saddle. Somewhere on its path other bonds changed too, or an inhibitor was pushed up.", "r²SCAN+rVV10": 3.68, "rev-vdW-DF2": 3.96, "optB88-vdW": 3.7}, {"member": "bare TiN(100)", "note": "RuCp₂ → C₁₀H₉Ru* + H*, by C–H scission, on the face's metal atoms. Its top is a constrained structure, and no saddle. Somewhere on its path inhibitors have moved across the face, with no barrier calculated for that.", "r²SCAN+rVV10": 5.53, "rev-vdW-DF2": 5.69, "optB88-vdW": 5.42}]}, {"quantity": "the whole precursor's adsorption energy on the layer with one molecule missing, in eV", "methods_and_checks": ["Plane-wave PAW DFT on slabs in the DFT code. Learned potentials proposed the structures, r²SCAN+rVV10 converged them, and any other method is a single point on those. Energies have no zero-point terms. Each member has the fastest of its searched reactions, by transition-state theory at 250 °C and 10 Pa, so the sort can change along the series. A product can fall back until its by-product leaves, or until a further step uses it up, which is assumed to take a second. An H atom that splits off an arriving molecule on a metal is assumed not to return. The layer is one packing in a small periodic cell, on an ideal slab, and a missing molecule repeats in every cell. A real layer has a range of gaps, and boundaries and dirt, and can spread aside to make room. A co-reactant can also change it, as by hydrolysing a silane's remaining ligands. So these numbers don't say whether a real film grows. No barrier in a layer has been checked against a measurement. Forty cases on layers were searched again, from another seed and with twice the effort. In r²SCAN+rVV10, 76 bound states moved by 0.06 eV on average (5% of the binding), and three were lower by 0.2 to 0.9 eV. 126 reactions' tops moved by 0.15 eV (13% of their mean distance from the gas's level): 12 were lower by 0.2 to 1.3 eV, and 14 higher by 0.2 to 1.0. So the fastest rate at 250 °C moved over a hundredfold on 17 of 75 faces. Both searches share their potentials and their rules for sites, and can miss the same path. These are calculated steps on ideal slabs, and no forecast of whether or where a film grows, even where the methods agree. A rule that we built on such steps called 22 of 50 published cases of selective deposition rightly (44%), where always saying “no selectivity” gets 25."], "members": [{"member": "bare Ru(0001)", "r²SCAN+rVV10": -0.58, "rev-vdW-DF2": -0.43, "optB88-vdW": -0.67}, {"member": "bare TiN(100)", "r²SCAN+rVV10": -0.54, "rev-vdW-DF2": -0.47, "optB88-vdW": -0.66}]}, {"quantity": "the energy of the fastest reaction's top on the layer with one molecule missing, from the reactants, in eV", "methods_and_checks": ["Plane-wave PAW DFT on slabs in the DFT code. Learned potentials proposed the structures, r²SCAN+rVV10 converged them, and any other method is a single point on those. Energies have no zero-point terms. Each member has the fastest of its searched reactions, by transition-state theory at 250 °C and 10 Pa, so the sort can change along the series. A product can fall back until its by-product leaves, or until a further step uses it up, which is assumed to take a second. An H atom that splits off an arriving molecule on a metal is assumed not to return. The layer is one packing in a small periodic cell, on an ideal slab, and a missing molecule repeats in every cell. A real layer has a range of gaps, and boundaries and dirt, and can spread aside to make room. A co-reactant can also change it, as by hydrolysing a silane's remaining ligands. So these numbers don't say whether a real film grows. No barrier in a layer has been checked against a measurement. Forty cases on layers were searched again, from another seed and with twice the effort. In r²SCAN+rVV10, 76 bound states moved by 0.06 eV on average (5% of the binding), and three were lower by 0.2 to 0.9 eV. 126 reactions' tops moved by 0.15 eV (13% of their mean distance from the gas's level): 12 were lower by 0.2 to 1.3 eV, and 14 higher by 0.2 to 1.0. So the fastest rate at 250 °C moved over a hundredfold on 17 of 75 faces. Both searches share their potentials and their rules for sites, and can miss the same path. These are calculated steps on ideal slabs, and no forecast of whether or where a film grows, even where the methods agree. A rule that we built on such steps called 22 of 50 published cases of selective deposition rightly (44%), where always saying “no selectivity” gets 25."], "members": [{"member": "bare Ru(0001)", "note": "RuCp₂ → C₁₀H₉Ru* + H*, by C–H scission.", "r²SCAN+rVV10": 0.65, "rev-vdW-DF2": 0.97, "optB88-vdW": 0.72}, {"member": "bare TiN(100)", "note": "RuCp₂ → C₁₀H₉Ru* + H*, by C–H scission, on the face's metal atoms. Its top is a constrained structure, and no saddle.", "rev-vdW-DF2": 3.8, "optB88-vdW": 3.61}]}]}